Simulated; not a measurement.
{"material": "Fm-3m Ir₂P(111) on P6₃mc InN(10-10)", "family": "metals on semiconductors and insulators", "design": {"substrate": "InN", "film": "Ir2P", "fit": 1}, "method": "One abrupt interface between two stoichiometric slabs in vacuum, at 0 K, with the film strained to the substrate. Indices are on the axes of each space group's standard setting. Each crystal was relaxed beforehand in r²SCAN+rVV10 in VASP. The learned potential PET-MAD ranked its faces and endings, and with D3 chose the arrangement, and but for magnetic metals and some other magnets set the film's thinning and inner displacements and each slab's far face, which DFT holds as they are. r²SCAN+rVV10 in our DFT code (PAW, 480 eV, dipole correction) relaxed up to 6 Å on each side of the interface, and the same atoms of each slab alone, for up to three pairs of endings. The values are those of the pair with the highest work of separation less the cost of its two cuts, which is the potential's less what the bare slabs gain in DFT. Band edges are those of the unstrained bulk crystals in HSE06, plus any spin–orbit shift from r²SCAN in VASP, lined up by the atoms' potentials in each slab's middle, and followed to the interface along any field there.", "check_against_measurements": {"summary": "The barriers were compared with published measurements on 249 pairs, whatever face was measured and with a pair's two barriers related by its measured gap, and were 0.45 eV off for electrons and 0.53 for holes (root mean square), with the largest misses on wide gaps. Their differences between two substrates under one metal beat predicting none, though for electrons only narrowly without the gaps of over 5 eV, but those between two metals on one substrate didn't: they were 0.44 eV off against 0.38, though 70% of those measured at 0.2 eV or more had the right sign. The works were compared with those of 62 pairs, mostly from liquid drops on ceramics or glass and then raised by 28% (the median by which the solid metals' calculated surface energies exceed their liquids' measured surface tensions), and were 0.76 J/m² too high on average, most of all on nitrides, SiC and diamond, and their differences were worse than predicting none (1.04 against 0.54 J/m²). The dipole is unchecked. Where two metals' barriers were calculated to differ by 0.65 eV or more, the measured difference was typically a third of that, so a ranking of metals is the calculation's, and may not hold in real contacts. The 25 electron barriers that were calculated at 0.6 eV or less, with 1.5 eV or more for holes, were 0.5 eV too low on average. About a fifth of the library was added after this comparison: most of its magnets, ordered alloys and semimetals, every crystal of over 24 atoms, and those with Pr, Nd or a noble gas. Eleven electron barriers with those metals, seven of them Cr's, were then 0.77 eV off, or 0.43 without Cr on BN, which was 2.2 eV too low. Three more were stopped unfinished.", "properties": {"electron barrier": {"bar": "missed, with an error in a change of substrate of 0.63 eV, against a bar of 0.40 and 1.31 for predicting no change", "least_change_taken_as_resolved": "0.65 eV"}, "hole barrier": {"bar": "missed, with an error in a change of substrate of 0.80 eV, against a bar of 0.40 and 1.71 for predicting no change", "least_change_taken_as_resolved": "0.8 eV"}}, "failed": {"a barrier's change between two metals on one substrate": "an error of 0.44 eV, against a bar of 0.40 and 0.38 for predicting no change", "work of separation": "an error in a change of 1.04 J/m², against a bar of 0.45 and 0.54 for predicting no change"}}, "known_limit": "Against measurements of liquid metals on crystals with a gap, this method's works of separation did worse than predicting no change. They are those of ideal, clean faces, and can be many times the measured ones, above all on diamond, SiC and nitrides.", "warnings": ["Nothing tests how far the two crystals would react in time, or whether this interface could be grown. Other faces, endings or oxygen contents can give very different values."], "caution": "Some of these results are doubtful; see the notes after them.", "substrate": {"formula": "InN", "space_group": "P6_3mc", "lattice_lengths_A": [3.54, 3.54, 5.723], "face": "(10-10)", "cells_in_the_ending": 1, "outer_planes_before_relaxing": "InN, InN at 1.0 Å", "on_the_relaxed_bare_face": "each element's outermost atom lies at a depth of 0.0 Å for N and 0.3 Å for In", "hse06_gap_eV": 0.68, "r2scan_rvv10_gap_without_spin_orbit_coupling_eV": 0.04, "spin_orbit_coupling_included": true, "bare_ionisation_energy_eV": 5.89, "bare_electron_affinity_eV": 5.21}, "film": {"formula": "Ir2P", "space_group": "Fm-3m", "lattice_lengths_A": [5.531, 5.531, 5.531], "face": "(111)", "cells_in_the_ending": 1, "outer_planes_before_relaxing": "Ir, P at 0.8 Å, Ir at 1.6 Å", "on_the_relaxed_bare_face": "each element's outermost atom lies at a depth of 0.0 Å for Ir and 0.7 Å for P", "note": "The lattice lengths are the unstrained crystal's, and the bare levels the strained film's.", "bare_work_function_eV": 5.09}, "fit": "3 cells of Ir₂P(111) on 2 of InN(10-10), with [11-2] along [1-21-3], in 40.5 Å² and 100 atoms; the film is strained by +4.5% and −2.4% in the plane and −1.0% along its normal", "values": {"electron_barrier_eV": -0.51, "hole_barrier_eV": 1.2, "work_of_separation_J_per_m2": 2.4, "shortest_distance_across_A": 2.04, "interface_dipole_eV": 0.4}, "standard_errors": {"electron_barrier_eV": 0.51, "hole_barrier_eV": 0.51, "interface_dipole_eV": 0.51}, "definitions": {"electron_barrier_eV": "The substrate's conduction edge less the Fermi level.", "hole_barrier_eV": "The Fermi level less the substrate's valence edge.", "work_of_separation_J_per_m2": "The energy to part the interface into two relaxed slabs, with the film still strained.", "shortest_distance_across_A": "The shortest distance between an atom of the substrate and one of the film.", "interface_dipole_eV": "How far joining raises the film's levels against the substrate's, from where a common vacuum level puts them.", "standard_errors": "Rough allowances for tied endings, a field in a slab, charge in r²SCAN's bands or a semimetal's gap on the k-mesh. They aren't statistical, and leave out the method's own error."}, "search": ["the learned potential PET-MAD, with D3's dispersion, relaxed 32 placings, and has a work of separation of 2.48 J/m² for this one", "InN ends, before relaxing and in one cell of its face, in InN, InN at 1.0 Å", "Ir₂P ends, before relaxing and in one cell of its face, in Ir, P at 0.8 Å, Ir at 1.6 Å"], "other_endings": [], "bonding": "shortest distance across 2.04 Å (Ir–N, the film's atom first); contacts within 1.17 times their covalent radii and 0.7 Å of both atoms' shortest: Ir–N 4.9 per nm² at 2.04–2.14 Å, Ir–In 4.9 per nm² at 2.59–2.81 Å", "structure": {"cell_A": [[3.54, 5.723, 0.0], [-3.54, 5.723, 0.0], [0.0, 0.0, 50.4]], "symbols": "In N In N In N In N In N In N In N In N In N In N In N In N In N In N In N In N In N In N In N In N In N In N In N In N In N In N In N In N In N In N In N In N Ir P Ir Ir P Ir Ir P Ir Ir P Ir Ir P Ir Ir P Ir Ir P Ir Ir P Ir Ir P Ir Ir P Ir Ir P Ir Ir P Ir", "substrate_atoms": 64, "positions_from_the_learned_potential_A": [[-1.77, 5.55, 7.77], [1.77, 3.54, 7.48], [-0.0, 2.88, 8.41], [-0.0, 0.72, 8.5], [-0.0, 5.71, 10.6], [-0.0, 9.28, 10.53], [1.77, 2.89, 11.55], [-1.77, 6.44, 11.56], [-1.77, 5.73, 13.6], [1.77, 3.57, 13.6], [0.0, 2.87, 14.63], [0.0, 0.7, 14.63], [-0.0, 5.73, 16.67], [-0.0, 9.29, 16.67], [1.77, 2.87, 17.69], [-1.77, 6.43, 17.69], [-1.77, 5.73, 19.74], [1.77, 3.57, 19.74], [0.0, 2.87, 20.76], [0.0, 0.7, 20.76], [-0.0, 5.73, 22.8], [-0.0, 9.29, 22.8], [1.77, 2.87, 23.82], [-1.77, 6.43, 23.82], [-1.77, 5.74, 25.86], [1.77, 3.58, 25.86], [-0.0, 2.87, 26.85], [0.01, 0.71, 26.91], [-0.06, 5.75, 28.96], [0.07, 9.31, 28.88], [1.77, 3.14, 29.87], [-1.77, 6.64, 29.95], [1.77, 5.55, 7.77], [-1.77, 3.54, 7.48], [-0.0, 8.6, 8.41], [-0.0, 6.45, 8.5], [-0.0, 11.44, 10.6], [-0.0, 3.56, 10.53], [-1.77, 2.89, 11.55], [1.77, 6.44, 11.56], [1.77, 5.73, 13.6], [-1.77, 3.57, 13.6], [0.0, 8.6, 14.63], [0.0, 6.43, 14.63], [-0.0, 0.01, 16.67], [-0.0, 3.57, 16.67], [-1.77, 2.87, 17.69], [1.77, 6.43, 17.69], [1.77, 5.73, 19.74], [-1.77, 3.57, 19.74], [0.0, 8.6, 20.76], [0.0, 6.43, 20.76], [-0.0, 0.01, 22.8], [-0.0, 3.57, 22.8], [-1.77, 2.87, 23.82], [1.77, 6.43, 23.82], [1.77, 5.74, 25.88], [-1.77, 3.58, 25.85], [0.01, 8.6, 26.85], [-0.0, 6.43, 26.91], [-3.48, 5.75, 28.96], [-0.06, 3.59, 28.88], [1.77, 8.49, 29.91], [1.76, 6.27, 30.0], [0.21, 10.93, 42.92], [-0.99, 5.2, 42.3], [1.43, 5.2, 41.4], [-0.84, 5.2, 39.88], [1.56, 5.2, 39.07], [-3.15, 5.2, 38.3], [1.65, 5.21, 36.7], [-3.05, 5.21, 35.94], [-0.69, 5.15, 35.07], [-3.07, 5.26, 33.63], [-0.53, 1.42, 32.76], [1.85, 5.22, 31.85], [0.21, 7.11, 42.92], [2.55, 7.11, 42.3], [-2.11, 7.11, 41.4], [-0.84, 1.39, 39.88], [-1.98, 7.11, 39.07], [0.39, 7.11, 38.3], [-1.89, 7.1, 36.7], [0.48, 7.1, 35.94], [-0.69, 1.44, 35.15], [0.56, 7.08, 33.59], [-0.53, 9.01, 32.73], [-1.72, 7.0, 31.98], [0.21, 3.3, 42.92], [-0.99, 9.02, 42.3], [1.43, 9.02, 41.4], [-0.84, 9.02, 39.88], [-1.98, 3.3, 39.07], [0.39, 3.3, 38.3], [-1.88, 3.31, 36.74], [0.49, 3.31, 35.93], [-0.63, 9.01, 35.18], [0.76, 3.28, 33.57], [-0.33, 5.19, 32.61], [-1.68, 3.38, 32.41]], "relaxed_positions_A": [[-1.77, 5.55, 7.77], [1.77, 3.54, 7.48], [0.0, 2.88, 8.41], [-0.0, 0.72, 8.5], [-0.0, 5.71, 10.6], [-0.0, 9.28, 10.53], [1.77, 2.89, 11.55], [-1.77, 6.44, 11.56], [-1.77, 5.73, 13.6], [1.77, 3.57, 13.6], [0.0, 2.87, 14.63], [0.0, 0.7, 14.63], [0.0, 5.73, 16.67], [0.0, 9.29, 16.67], [1.77, 2.87, 17.69], [-1.77, 6.43, 17.69], [-1.77, 5.73, 19.74], [1.77, 3.57, 19.74], [0.0, 2.87, 20.76], [0.0, 0.7, 20.76], [0.0, 5.73, 22.8], [0.0, 9.29, 22.8], [1.77, 2.87, 23.82], [-1.77, 6.43, 23.82], [-1.77, 5.74, 25.87], [1.77, 3.58, 25.86], [-0.0, 2.88, 26.86], [0.01, 0.71, 26.91], [-0.06, 5.75, 28.96], [0.06, 9.31, 28.88], [1.76, 3.14, 29.9], [-1.77, 6.64, 29.97], [1.77, 5.55, 7.77], [-1.77, 3.54, 7.48], [0.0, 8.6, 8.41], [-0.0, 6.45, 8.5], [-0.0, 11.44, 10.6], [-0.0, 3.56, 10.53], [-1.77, 2.89, 11.55], [1.77, 6.44, 11.56], [1.77, 5.73, 13.6], [-1.77, 3.57, 13.6], [0.0, 8.6, 14.63], [0.0, 6.43, 14.63], [0.0, 0.01, 16.67], [0.0, 3.57, 16.67], [-1.77, 2.87, 17.69], [1.77, 6.43, 17.69], [1.77, 5.73, 19.74], [-1.77, 3.57, 19.74], [0.0, 8.6, 20.76], [0.0, 6.43, 20.76], [0.0, 0.01, 22.8], [0.0, 3.57, 22.8], [-1.77, 2.87, 23.82], [1.77, 6.43, 23.82], [1.77, 5.74, 25.88], [-1.77, 3.58, 25.85], [0.0, 8.6, 26.85], [-0.01, 6.44, 26.9], [-3.49, 5.75, 28.97], [-0.08, 3.59, 28.88], [1.75, 8.48, 29.92], [1.76, 6.27, 29.99], [0.23, 10.93, 42.96], [-0.97, 5.2, 42.34], [1.45, 5.2, 41.44], [-0.82, 5.2, 39.92], [1.58, 5.2, 39.11], [-3.13, 5.2, 38.33], [1.66, 5.2, 36.73], [-3.06, 5.21, 35.98], [-0.66, 5.16, 35.06], [-3.08, 5.26, 33.65], [-0.59, 1.41, 32.81], [1.85, 5.18, 31.83], [0.23, 7.11, 42.96], [2.57, 7.11, 42.34], [-2.09, 7.11, 41.44], [-0.82, 1.39, 39.92], [-1.96, 7.11, 39.11], [0.41, 7.11, 38.33], [-1.88, 7.09, 36.73], [0.49, 7.09, 35.97], [-0.67, 1.45, 35.18], [0.59, 7.1, 33.58], [-0.56, 9.01, 32.78], [-1.72, 6.95, 31.99], [0.23, 3.29, 42.96], [-0.97, 9.02, 42.34], [1.45, 9.02, 41.44], [-0.82, 9.02, 39.92], [-1.96, 3.3, 39.11], [0.41, 3.3, 38.33], [-1.88, 3.32, 36.76], [0.51, 3.3, 35.97], [-0.62, 9.0, 35.19], [0.75, 3.24, 33.58], [-0.29, 5.2, 32.67], [-1.68, 3.43, 32.42]], "largest_force_eV_per_A": 0.033}, "notes_on_the_results": {"warnings": ["r²SCAN all but closes InN's gap, so its edges are less sure.", "The Fermi level has reached r²SCAN's own conduction band, whose carriers hold it back, so the barriers are less sure. The edges are read just behind the relaxed atoms.", "A negative barrier's size isn't reliable, since the edges were corrected after the charge had settled, and the k-mesh misses the band's extremum. It means that there is little or no barrier, and that the other is about the gap."]}, "run_times": ["structure search with the learned potential PET-MAD and D3 (100 atoms): 368 s on 16 vCPUs (AMD EPYC).", "r²SCAN+rVV10 potentials and edges of a bulk crystal in our DFT code (4 atoms): 4 s on 16 vCPUs (AMD EPYC).", "HSE06 band edges of a bulk crystal in our DFT code (4 atoms): 6 s on 16 vCPUs (AMD EPYC).", "r²SCAN+rVV10 relaxation of a slab in our DFT code, 3 runs (36 to 100 atoms): 60 to 295 s each on 16 vCPUs (AMD EPYC).", "r²SCAN+rVV10 single point of a slab in our DFT code, 3 runs (36 to 100 atoms): 33 to 232 s each on 16 vCPUs (AMD EPYC)."]}